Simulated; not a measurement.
{"formula": "Ba2SnOF6", "space_group": "Cc", "property": "dielectric response", "method": {"name": "r²SCAN perturbation theory, at 0 K", "program": "dft", "known_error": "In our tests against measurements, in r²SCAN, electronic permittivities of main-group and closed-shell compounds were typically 4% too high (65 crystals), and static ones under 20 were 4% off (85, mostly measured at room temperature)."}, "notes": ["The indices and the reflectance, at normal incidence, hold well below the gap and above the vibrations, and the polarisability is by Clausius and Mossotti's relation. A single permittivity is a mean over directions, and the single index and the reflectance follow from the mean electronic permittivity. The principal indices are listed lowest first, and the birefringence is their spread.", "Tensors have x along a and y in the plane of a and b, and a Born tensor is that of the atom at its site's listed position, with a row for each direction of the field. An element's sites are numbered in the structure's order.", "The listed frequencies are harmonic, at Γ and transverse, with each degenerate set given once. Stability away from Γ wasn't calculated.", "The static permittivity is for a cell that keeps its shape, so it leaves out any part from a piezoelectric strain.", "The values leave out spin–orbit coupling.", "The remaining notes are on the crystal's structure and ground state.", "The gap of a halide in r²SCAN is typically 25 to 35% too narrow, by our tests."], "structure": {"cell": {"a": 11.584, "b": 9.526, "c": 7.206, "beta": 126.39}, "sites": [["Ba", "4a", 0, 0.1172, 0], ["Ba", "4a", 0.2077, 0.3252, 0.6569], ["Sn", "4a", 0.3835, 0.0018, 0.5587], ["O", "4a", 0.3818, 0.0805, 0.8071], ["F", "4a", 0.0113, 0.1416, 0.379], ["F", "4a", 0.0715, 0.4003, 0.1879], ["F", "4a", 0.1883, 0.0905, 0.8976], ["F", "4a", 0.2838, 0.1834, 0.3826], ["F", "4a", 0.3218, 0.4603, 0.0492], ["F", "4a", 0.4918, 0.1723, 0.2355]], "relaxed_in": "r²SCAN", "starting_structure": "a guess, made by putting other elements into another crystal's structure, and relaxing or resizing it with learned potentials"}, "values": {"static_permittivity": 10.1, "electronic_permittivity": 2.52, "ionic_permittivity": 7.57, "refractive_index": 1.59, "principal_refractive_indices": [1.568, 1.579, 1.613], "birefringence": 0.046, "reflectance_below_the_gap": 0.051, "electronic_polarisability_Å3_per_formula_unit": 12.8, "static_permittivity_tensor": [[10.5, 0, 1.3], [0, 9.66, 0], [1.3, 0, 10.1]], "electronic_permittivity_tensor": [[2.5, 0, -0.07], [0, 2.49, 0], [-0.07, 0, 2.56]], "born_charges_e": [{"site": "Ba1", "mean": 2.68, "tensor": [[2.61, -0.13, -0.24], [-0.09, 2.74, 0.09], [-0.21, 0.1, 2.7]]}, {"site": "Ba2", "mean": 2.65, "tensor": [[2.63, 0, 0.2], [-0.05, 2.69, 0.12], [0.17, 0.11, 2.63]]}, {"site": "Sn", "mean": 3.72, "tensor": [[3.73, -0.31, -0.34], [-0.03, 3.45, 0.01], [-0.34, 0.4, 3.99]]}, {"site": "O", "mean": -1.68, "tensor": [[-1.67, 0.08, 0.53], [0.07, -1.36, 0.07], [0.52, 0.09, -2.0]]}, {"site": "F1", "mean": -1.32, "tensor": [[-1.23, -0.15, -0.04], [-0.16, -1.41, -0.07], [-0.05, -0.08, -1.33]]}, {"site": "F2", "mean": -1.17, "tensor": [[-1.2, 0.16, -0.13], [0.17, -1.16, 0.19], [-0.14, 0.19, -1.15]]}, {"site": "F3", "mean": -1.19, "tensor": [[-1.54, 0.16, -0.1], [0.17, -0.98, 0.17], [-0.08, 0.2, -1.07]]}, {"site": "F4", "mean": -1.2, "tensor": [[-1.07, 0.09, -0.07], [0.07, -1.38, 0.12], [-0.08, 0.1, -1.15]]}, {"site": "F5", "mean": -1.31, "tensor": [[-1.19, 0.04, 0.1], [0.07, -1.22, -0.18], [0.12, -0.15, -1.53]]}, {"site": "F6", "mean": -1.18, "tensor": [[-1.06, -0.14, 0.09], [-0.12, -1.38, -0.41], [0.1, -0.39, -1.09]]}], "infrared_active_frequencies_cm-1": [58, 71, 76, 83, 86, 86, 92, 93, 95, 100, 105, 117, 118, 125, 125, 132, 142, 147, 151, 153, 154, 167, 171, 177, 186, 191, 193, 195, 198, 201, 207, 210, 213, 216, 220, 234, 241, 242, 253, 275, 295, 306, 312, 319, 343, 405, 407, 426, 442, 468, 469, 487, 488, 493, 513, 793, 799], "permittivity_that_each_adds": [0.0, 0.22, 0.5, 0.04, 0.1, 0.32, 0.18, 0.57, 0.01, 0.39, 0.85, 0.03, 0.09, 0.17, 0.07, 0.01, 0.0, 0.02, 0.01, 0.07, 0.66, 0.28, 0.0, 0.23, 0.27, 0.01, 0.96, 0.0, 0.15, 0.25, 0.25, 0.02, 0.01, 0.05, 0.07, 0.0, 0.05, 0.11, 0.02, 0.0, 0.1, 0.0, 0.0, 0.03, 0.0, 0.01, 0.01, 0.0, 0.03, 0.08, 0.13, 0.06, 0.0, 0.01, 0.01, 0.0, 0.06], "other_optical_frequencies_cm-1": [], "highest_polar_longitudinal_frequency_cm-1": 832}, "ground_state": {"method": "r²SCAN", "program": "dft", "energy_above_hull_meV_per_atom": 4, "magnetic_order": "none"}, "notes_on_the_results": {"notes": ["Of the 7.57 that the ions add to the mean permittivity, 0.96 comes from the vibration at 193 cm⁻¹ (kinetic energy 85% F), 0.85 from that at 105 cm⁻¹ (45% Ba and 42% F) and 0.66 from that at 154 cm⁻¹ (84% F and 12% Ba). The lowest vibration that adds 0.1 or more is at 71 cm⁻¹ (66% Ba, 16% Sn and 15% F), and adds 0.22. The polar vibrations' mean frequency, weighted by what each adds and taken over inverse squares, is 120 cm⁻¹.", "The lowest optical vibration's kinetic energy is 66% Ba and 23% F, and the highest one's 90% O."]}, "run_times": {"this_property": ["r²SCAN DFPT Γ-point phonons, permittivity and Born charges with their ground state (20 atoms, 32 k-points, further k-points of its own for the field's response): 51 s on 16 vCPUs (AMD EPYC)."]}}